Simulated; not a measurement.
{"formula": "VMn4Co10Ge5", "space_group": "R-3m", "property": "plasma frequency and Fermi velocity", "method": {"name": "r²SCAN", "program": "The DFT code and BoltzTraP2 26.3.1", "known_error": "In our tests on 28 metals, its plasma frequencies missed the measured ones by 13% in the median and were mostly too high, most of all in the magnets Fe and FeSn, at 1.7 and 2.6 times the measured."}, "notes": ["BoltzTraP2 interpolated the bands from 702 irreducible k-points. The sums over the Fermi surface are at 300 K, without spin–orbit coupling. The plasma frequency is Drude's, unscreened. All electrons are taken to have one mean free path λ, which isn't calculated. Correlations that make electrons heavier are left out.", "These are the figures of the magnetic order that is given, and can change much with that order.", "The remaining notes are on the crystal's structure and ground state.", "r²SCAN can give a metal moments that are too large, or that the real one lacks, and can choose the wrong order."], "values": {"plasma_frequency_eV": 3.0, "rms_fermi_velocity_1e5_m_per_s": 3.97, "resistivity_times_mean_free_path_1e-16_ohm_m2": 23.0, "lowest_plasma_frequency_eV": 1.79, "highest_plasma_frequency_eV": 3.44, "resistivity_times_mean_free_path_along_best_axis_1e-16_ohm_m2": 17.7, "resistivity_times_mean_free_path_along_worst_axis_1e-16_ohm_m2": 57.3, "spin_polarisation_of_current_percent": 100}, "structure": {"cell": {"a": 4.031, "c": 49.3}, "sites": [["V", "3a", 0, 0, 0], ["Mn", "6c", 0, 0, 0.1999], ["Mn", "6c", 0, 0, 0.4002], ["Co", "6c", 0, 0, 0.0491], ["Co", "6c", 0, 0, 0.15], ["Co", "6c", 0, 0, 0.2501], ["Co", "6c", 0, 0, 0.3492], ["Co", "6c", 0, 0, 0.4499], ["Ge", "3b", 0, 0, 0.5], ["Ge", "6c", 0, 0, 0.1004], ["Ge", "6c", 0, 0, 0.2993]], "relaxed_in": "r²SCAN", "starting_structure": "a guess, made by putting other elements into another crystal's structure, and relaxing or resizing it with learned potentials"}, "ground_state": {"method": "r²SCAN", "program": "dft", "energy_above_hull_meV_per_atom": 0, "magnetic_order": "ferromagnetic"}, "notes_on_the_results": {"notes": ["The plasma frequency is 3.44 eV in the ab plane and 1.79 along c, with a root mean square of 3.00.", "The resistivity times λ is 17.7 × 10⁻¹⁶ Ω m² in the ab plane and 57.3 along c, with a harmonic mean of 23.0.", "The mean plasma frequency is 2.99 eV for the majority spin and 0.12 eV for the minority spin, which add in squares. In these sums the two spins have 0.25 and 0.00 states per eV and atom. With one relaxation time, the current's spin polarisation is 100%, in favour of the majority spin."]}, "run_times": {"this_property": ["r²SCAN single point with band energies, 13 runs (20 atoms, 1,250 k-points, spin-polarised): from 70 s (bands at 133 k-points) to 5.1 min (bands at 160 k-points) on 16 vCPUs, summing to 38 min.", "BoltzTraP2, band interpolation and Boltzmann transport, 4 runs (20 atoms, 18 bands): from 5 s (40 irreducible k-points) to 9 s (702 irreducible k-points) on 4 vCPUs (Intel Xeon), summing to 26 s.", "Together these used 10 vCPU-hours."]}}